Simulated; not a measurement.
{"material": "P2₁/m Pt₆Si₅(001) on Pnma MoO₃(100)", "family": "metals on semiconductors and insulators", "design": {"substrate": "MoO3", "film": "Pt6Si5", "fit": 1}, "method": "One abrupt interface between two stoichiometric slabs in vacuum, at 0 K, with the film strained to the substrate. Indices are on the axes of each space group's standard setting. Each crystal was relaxed beforehand in r²SCAN+rVV10 in VASP. The learned potential PET-MAD ranked its faces and endings, and with D3 chose the arrangement, and but for magnetic metals and some other magnets set the film's thinning and inner displacements and each slab's far face, which DFT holds as they are. r²SCAN+rVV10 in our DFT code (PAW, 480 eV, dipole correction) relaxed up to 6 Å on each side of the interface, and the same atoms of each slab alone, for up to three pairs of endings. The values are those of the pair with the highest work of separation less the cost of its two cuts, which is the potential's less what the bare slabs gain in DFT. Band edges are those of the unstrained bulk crystals in HSE06, plus any spin–orbit shift from r²SCAN in VASP, lined up by the atoms' potentials in each slab's middle, and followed to the interface along any field there.", "check_against_measurements": {"summary": "The barriers were compared with published measurements on 249 pairs, whatever face was measured and with a pair's two barriers related by its measured gap, and were 0.45 eV off for electrons and 0.53 for holes (root mean square), with the largest misses on wide gaps. Their differences between two substrates under one metal beat predicting none, though for electrons only narrowly without the gaps of over 5 eV, but those between two metals on one substrate didn't: they were 0.44 eV off against 0.38, though 70% of those measured at 0.2 eV or more had the right sign. The works were compared with those of 62 pairs, mostly from liquid drops on ceramics or glass and then raised by 28% (the median by which the solid metals' calculated surface energies exceed their liquids' measured surface tensions), and were 0.76 J/m² too high on average, most of all on nitrides, SiC and diamond, and their differences were worse than predicting none (1.04 against 0.54 J/m²). The dipole is unchecked. Where two metals' barriers were calculated to differ by 0.65 eV or more, the measured difference was typically a third of that, so a ranking of metals is the calculation's, and may not hold in real contacts. The 25 electron barriers that were calculated at 0.6 eV or less, with 1.5 eV or more for holes, were 0.5 eV too low on average. About a fifth of the library was added after this comparison: most of its magnets, ordered alloys and semimetals, every crystal of over 24 atoms, and those with Pr, Nd or a noble gas. Eleven electron barriers with those metals, seven of them Cr's, were then 0.77 eV off, or 0.43 without Cr on BN, which was 2.2 eV too low. Three more were stopped unfinished.", "properties": {"electron barrier": {"bar": "missed, with an error in a change of substrate of 0.63 eV, against a bar of 0.40 and 1.31 for predicting no change", "least_change_taken_as_resolved": "0.65 eV"}, "hole barrier": {"bar": "missed, with an error in a change of substrate of 0.80 eV, against a bar of 0.40 and 1.71 for predicting no change", "least_change_taken_as_resolved": "0.8 eV"}}, "failed": {"a barrier's change between two metals on one substrate": "an error of 0.44 eV, against a bar of 0.40 and 0.38 for predicting no change", "work of separation": "an error in a change of 1.04 J/m², against a bar of 0.45 and 0.54 for predicting no change"}}, "known_limit": "Against measurements of liquid metals on crystals with a gap, this method's works of separation did worse than predicting no change. They are those of ideal, clean faces, and can be many times the measured ones, above all on diamond, SiC and nitrides.", "warnings": ["Nothing tests how far the two crystals would react in time, or whether this interface could be grown. Other faces, endings or oxygen contents can give very different values."], "caution": "Some of these results are doubtful; see the notes after them.", "substrate": {"formula": "MoO3", "space_group": "Pnma", "lattice_lengths_A": [13.616, 3.687, 3.901], "face": "(100)", "cells_in_the_ending": 1, "outer_planes_before_relaxing": "O, MoO at 1.8 Å, O at 2.2 Å", "on_the_relaxed_bare_face": "each element's outermost atom lies at a depth of 0.0 Å for O and 1.7 Å for Mo", "hse06_gap_eV": 3.2, "r2scan_rvv10_gap_without_spin_orbit_coupling_eV": 2.25, "spin_orbit_coupling_included": true, "bare_ionisation_energy_eV": 9.53, "bare_electron_affinity_eV": 6.32}, "film": {"formula": "Pt6Si5", "space_group": "P2_1/m", "lattice_lengths_A": [6.174, 3.518, 15.455], "face": "(001)", "cells_in_the_ending": 1, "outer_planes_before_relaxing": "Si, PtSi at 0.8 Å, Pt₂ at 2.5 Å", "on_the_relaxed_bare_face": "each element's outermost atom lies at a depth of 0.0 Å for Si and 0.6 Å for Pt", "note": "The lattice lengths are the unstrained crystal's, and the bare levels the strained film's.", "bare_work_function_eV": 5.03}, "fit": "4 cells of Pt₆Si₅(001) on 6 of MoO₃(100), with [1-10] along [010], in 86.3 Å² and 232 atoms; the film is strained by +3.8% and −4.3% in the plane and +0.3% along its normal", "values": {"electron_barrier_eV": 0.23, "hole_barrier_eV": 2.97, "work_of_separation_J_per_m2": 1.22, "shortest_distance_across_A": 1.63, "interface_dipole_eV": -1.53}, "standard_errors": {"electron_barrier_eV": 0.2, "hole_barrier_eV": 0.2, "interface_dipole_eV": 0.2}, "definitions": {"electron_barrier_eV": "The substrate's conduction edge less the Fermi level.", "hole_barrier_eV": "The Fermi level less the substrate's valence edge.", "work_of_separation_J_per_m2": "The energy to part the interface into two relaxed slabs, with the film still strained.", "shortest_distance_across_A": "The shortest distance between an atom of the substrate and one of the film.", "interface_dipole_eV": "How far joining raises the film's levels against the substrate's, from where a common vacuum level puts them.", "standard_errors": "Rough allowances for tied endings, a field in a slab, charge in r²SCAN's bands or a semimetal's gap on the k-mesh. They aren't statistical, and leave out the method's own error."}, "search": ["the learned potential PET-MAD, with D3's dispersion, relaxed 48 placings of 3 pairs of endings, and has a work of separation of 1.36 J/m² for this one", "MoO₃ ends, before relaxing and in one cell of its face, in O, MoO at 1.8 Å, O at 2.2 Å", "Pt₆Si₅ ends, before relaxing and in one cell of its face, in Si, PtSi at 0.8 Å, Pt₂ at 2.5 Å"], "other_endings": ["in the same DFT with Pt₆Si₅ ending in Pt, PtSi at 0.4 Å, Si at 1.7 Å, PtSi at 2.6 Å, which ranks 0.33 J/m² behind: electron barrier 0.28 eV, hole barrier 2.93 eV, dipole −1.39 eV and work of separation 0.77 J/m², with a bare work function of 5.21 eV for Pt₆Si₅ and Si–O nearest across (its joined cell's furthest atom, of Si, moved 0.62 Å; less sure, for charge in r²SCAN's own bands)", "in the same DFT with Pt₆Si₅ ending in PtSi, Pt at 0.4 Å, Pt at 2.0 Å, PtSi at 2.3 Å, which ranks 0.34 J/m² behind: electron barrier 0.27 eV, hole barrier 2.93 eV, dipole −1.40 eV and work of separation 0.91 J/m², with a bare work function of 5.19 eV for Pt₆Si₅ and Si–O nearest across (its joined cell's furthest atom, of O, moved 0.52 Å; less sure, for charge in r²SCAN's own bands)"], "bonding": "shortest distance across 1.63 Å (Si–O, the film's atom first); contacts within 1.17 times their covalent radii and 0.7 Å of both atoms' shortest: Si–O 5.8 per nm² at 1.63–1.69 Å", "structure": {"cell_A": [[7.374, 0.0, 0.0], [0.0, 11.704, 0.0], [0.0, 0.0, 50.4]], "symbols": "O Mo O O O O Mo O O Mo O O O O Mo O O Mo O O O O Mo O O Mo O O O O Mo O O Mo O O O O Mo O O Mo O O O O Mo O O Mo O O O O Mo O O Mo O O O O Mo O O Mo O O O O Mo O O Mo O O O O Mo O O Mo O O O O Mo O O Mo O O O O Mo O O Mo O O O O Mo O O Mo O O O O Mo O O Mo O O O O Mo O O Mo O O O O Mo O O Mo O O O O Mo O O Mo O O O O Mo O Pt Si Pt Pt Si Pt Si Pt Si Pt Pt Si Si Pt Pt Si Si Pt Pt Si Pt Si Pt Si Pt Pt Si Pt Si Pt Si Pt Pt Si Si Pt Pt Si Si Pt Pt Si Pt Si Pt Si Pt Pt Si Pt Si Pt Si Pt Pt Si Si Pt Pt Si Si Pt Pt Si Pt Si Pt Si Pt Pt Si Pt Si Pt Si Pt Pt Si Si Pt Pt Si Si Pt Pt Si Pt Si", "substrate_atoms": 144, "positions_from_the_learned_potential_A": [[0.92, 0.11, 7.47], [0.92, 0.28, 9.13], [0.92, 2.02, 9.34], [2.76, 11.69, 9.67], [0.92, 3.9, 11.5], [2.76, 1.88, 11.8], [2.76, 3.61, 12.03], [2.77, 3.77, 13.7], [0.92, 1.82, 14.29], [0.92, 1.65, 15.96], [0.92, 3.82, 16.18], [2.77, 1.95, 16.49], [0.92, 1.95, 18.31], [2.77, 0.08, 18.62], [2.77, 2.25, 18.84], [2.77, 2.08, 20.5], [0.92, 0.13, 21.1], [0.95, 0.27, 22.76], [0.92, 2.02, 23.01], [2.77, 0.02, 23.41], [0.96, 3.97, 25.22], [2.75, 1.93, 25.77], [2.85, 3.63, 25.47], [3.36, 4.12, 27.19], [0.92, 4.01, 7.47], [0.92, 4.18, 9.13], [0.92, 5.92, 9.34], [2.76, 3.89, 9.67], [0.92, 7.8, 11.5], [2.76, 5.78, 11.8], [2.76, 7.51, 12.03], [2.77, 7.67, 13.7], [0.92, 5.72, 14.29], [0.92, 5.55, 15.96], [0.92, 7.72, 16.18], [2.77, 5.85, 16.49], [0.92, 5.85, 18.31], [2.77, 3.98, 18.62], [2.77, 6.15, 18.84], [2.77, 5.99, 20.5], [0.92, 4.04, 21.1], [0.95, 4.2, 22.74], [0.98, 5.95, 22.99], [2.78, 3.85, 23.38], [0.83, 7.82, 25.17], [2.78, 5.81, 25.28], [2.71, 7.52, 25.46], [2.59, 7.48, 27.32], [0.92, 7.92, 7.47], [0.92, 8.09, 9.13], [0.92, 9.82, 9.34], [2.76, 7.79, 9.67], [0.92, 0.0, 11.5], [2.76, 9.68, 11.8], [2.76, 11.41, 12.03], [2.77, 11.57, 13.7], [0.92, 9.62, 14.29], [0.92, 9.45, 15.96], [0.92, 11.62, 16.18], [2.77, 9.75, 16.49], [0.92, 9.75, 18.31], [2.77, 7.89, 18.62], [2.77, 10.05, 18.84], [2.77, 9.89, 20.5], [0.92, 7.94, 21.1], [0.88, 8.1, 22.75], [0.9, 9.85, 23.02], [2.73, 7.88, 23.39], [1.0, 0.07, 25.36], [2.75, 9.65, 25.65], [2.74, 11.39, 25.85], [2.62, 11.43, 27.72], [4.61, 0.11, 7.47], [4.61, 0.28, 9.13], [4.6, 2.02, 9.34], [6.45, 11.69, 9.67], [4.6, 3.9, 11.5], [6.45, 1.88, 11.8], [6.45, 3.61, 12.03], [6.45, 3.77, 13.7], [4.61, 1.82, 14.29], [4.61, 1.65, 15.96], [4.61, 3.82, 16.18], [6.45, 1.95, 16.49], [4.61, 1.95, 18.31], [6.45, 0.08, 18.62], [6.45, 2.25, 18.84], [6.45, 2.08, 20.5], [4.61, 0.13, 21.1], [4.59, 0.26, 22.75], [4.64, 2.01, 22.99], [6.44, 11.68, 23.49], [4.67, 3.9, 24.97], [6.49, 1.95, 25.16], [6.51, 3.66, 25.49], [6.39, 3.33, 27.31], [4.61, 4.01, 7.47], [4.61, 4.18, 9.13], [4.6, 5.92, 9.34], [6.45, 3.89, 9.67], [4.6, 7.8, 11.5], [6.45, 5.78, 11.8], [6.45, 7.51, 12.03], [6.45, 7.67, 13.7], [4.61, 5.72, 14.29], [4.61, 5.55, 15.96], [4.61, 7.72, 16.18], [6.45, 5.85, 16.49], [4.61, 5.85, 18.31], [6.45, 3.98, 18.62], [6.45, 6.15, 18.84], [6.45, 5.99, 20.5], [4.61, 4.04, 21.1], [4.64, 4.2, 22.75], [4.57, 5.95, 22.98], [6.5, 3.99, 23.32], [4.61, 7.83, 25.1], [6.42, 5.73, 25.67], [6.38, 7.5, 25.69], [6.19, 7.78, 27.35], [4.61, 7.92, 7.47], [4.61, 8.09, 9.13], [4.6, 9.82, 9.34], [6.45, 7.79, 9.67], [4.6, 0.0, 11.5], [6.45, 9.68, 11.8], [6.45, 11.41, 12.03], [6.45, 11.57, 13.7], [4.61, 9.62, 14.29], [4.61, 9.45, 15.96], [4.61, 11.62, 16.18], [6.45, 9.75, 16.49], [4.61, 9.75, 18.31], [6.45, 7.89, 18.62], [6.45, 10.05, 18.84], [6.45, 9.89, 20.5], [4.61, 7.94, 21.1], [4.6, 8.1, 22.75], [4.61, 9.86, 23.02], [6.43, 7.81, 23.31], [4.51, 0.07, 25.49], [6.45, 9.89, 25.75], [6.45, 11.6, 25.58], [6.53, 0.61, 27.38], [4.98, 4.87, 42.89], [5.39, 7.15, 42.93], [1.96, 5.21, 42.49], [6.88, 5.85, 40.92], [3.42, 3.99, 40.87], [3.86, 6.26, 40.58], [5.63, 7.07, 39.22], [0.53, 6.42, 38.41], [3.14, 5.85, 38.4], [5.45, 7.03, 36.83], [4.27, 4.44, 36.73], [0.29, 6.33, 35.91], [3.96, 6.35, 35.06], [6.06, 7.38, 34.1], [3.58, 4.17, 34.09], [5.71, 5.17, 33.16], [2.05, 5.13, 32.24], [5.42, 7.01, 31.41], [4.26, 4.37, 31.43], [5.74, 5.37, 29.59], [1.95, 4.86, 29.82], [3.86, 4.1, 28.75], [6.82, 1.95, 42.89], [7.23, 4.22, 42.93], [3.8, 2.28, 42.49], [1.35, 2.93, 40.92], [5.26, 1.06, 40.87], [5.7, 3.33, 40.58], [0.1, 4.14, 39.22], [2.38, 3.49, 38.41], [4.99, 2.92, 38.4], [7.29, 4.1, 36.83], [6.11, 1.51, 36.73], [2.13, 3.4, 35.91], [5.81, 3.43, 35.06], [0.55, 4.43, 34.07], [5.43, 1.25, 34.05], [0.32, 2.3, 33.02], [3.99, 2.12, 32.12], [7.11, 4.34, 31.32], [6.36, 1.43, 31.39], [0.77, 2.63, 29.87], [4.38, 1.98, 29.59], [6.36, 1.96, 28.32], [1.29, 10.73, 42.89], [1.7, 1.29, 42.93], [5.64, 11.06, 42.49], [3.19, 0.0, 40.92], [7.1, 9.84, 40.87], [0.17, 0.4, 40.58], [1.94, 1.22, 39.22], [4.22, 0.57, 38.41], [6.83, 11.7, 38.4], [1.76, 1.18, 36.83], [0.58, 10.29, 36.73], [3.97, 0.47, 35.91], [0.28, 0.5, 35.06], [2.38, 1.52, 34.01], [7.29, 10.03, 34.08], [1.95, 11.06, 33.09], [5.55, 11.01, 32.13], [2.0, 1.03, 31.11], [0.34, 10.37, 31.35], [3.18, 11.69, 29.27], [5.34, 10.6, 29.67], [7.13, 9.13, 29.44], [3.13, 7.8, 42.89], [3.55, 10.07, 42.93], [0.11, 8.14, 42.49], [5.03, 8.78, 40.92], [1.57, 6.92, 40.87], [2.02, 9.18, 40.58], [3.78, 9.99, 39.22], [6.06, 9.35, 38.41], [1.3, 8.78, 38.4], [3.6, 9.96, 36.83], [2.42, 7.37, 36.73], [5.82, 9.25, 35.91], [2.12, 9.28, 35.06], [4.21, 10.3, 34.05], [1.76, 7.1, 34.08], [3.93, 8.18, 33.01], [0.16, 8.11, 32.12], [3.22, 10.19, 31.29], [2.4, 7.39, 31.44], [4.24, 8.44, 29.93], [0.24, 6.94, 29.72], [2.49, 7.04, 28.88]], "relaxed_positions_A": [[0.92, 0.11, 7.47], [0.92, 0.28, 9.13], [0.92, 2.02, 9.34], [2.76, 11.69, 9.67], [0.92, 3.9, 11.5], [2.76, 1.88, 11.8], [2.76, 3.61, 12.03], [2.77, 3.77, 13.7], [0.92, 1.82, 14.29], [0.92, 1.65, 15.96], [0.92, 3.82, 16.18], [2.77, 1.95, 16.49], [0.92, 1.95, 18.31], [2.77, 0.08, 18.62], [2.77, 2.25, 18.84], [2.77, 2.08, 20.5], [0.92, 0.13, 21.1], [0.93, 0.02, 22.76], [0.93, 2.07, 23.0], [2.78, 0.09, 23.51], [0.96, 4.07, 25.29], [2.75, 2.04, 25.67], [2.85, 3.76, 25.48], [3.32, 4.17, 27.23], [0.92, 4.01, 7.47], [0.92, 4.18, 9.13], [0.92, 5.92, 9.34], [2.76, 3.89, 9.67], [0.92, 7.8, 11.5], [2.76, 5.78, 11.8], [2.76, 7.51, 12.03], [2.77, 7.67, 13.7], [0.92, 5.72, 14.29], [0.92, 5.55, 15.96], [0.92, 7.72, 16.18], [2.77, 5.85, 16.49], [0.92, 5.85, 18.31], [2.77, 3.98, 18.62], [2.77, 6.15, 18.84], [2.77, 5.99, 20.5], [0.92, 4.04, 21.1], [0.95, 3.92, 22.74], [0.96, 5.98, 22.98], [2.8, 3.95, 23.43], [0.83, 7.91, 25.15], [2.78, 5.92, 25.36], [2.7, 7.65, 25.51], [2.48, 7.58, 27.36], [0.92, 7.92, 7.47], [0.92, 8.09, 9.13], [0.92, 9.82, 9.34], [2.76, 7.79, 9.67], [0.92, 0.0, 11.5], [2.76, 9.68, 11.8], [2.76, 11.41, 12.03], [2.77, 11.57, 13.7], [0.92, 9.62, 14.29], [0.92, 9.45, 15.96], [0.92, 11.62, 16.18], [2.77, 9.75, 16.49], [0.92, 9.75, 18.31], [2.77, 7.89, 18.62], [2.77, 10.05, 18.84], [2.77, 9.89, 20.5], [0.92, 7.94, 21.1], [0.88, 7.81, 22.76], [0.93, 9.9, 23.0], [2.73, 7.95, 23.45], [0.97, 0.14, 25.36], [2.78, 9.78, 25.67], [2.78, 11.53, 25.64], [2.84, 11.73, 27.55], [4.61, 0.11, 7.47], [4.61, 0.28, 9.13], [4.6, 2.02, 9.34], [6.45, 11.69, 9.67], [4.6, 3.9, 11.5], [6.45, 1.88, 11.8], [6.45, 3.61, 12.03], [6.45, 3.77, 13.7], [4.61, 1.82, 14.29], [4.61, 1.65, 15.96], [4.61, 3.82, 16.18], [6.45, 1.95, 16.49], [4.61, 1.95, 18.31], [6.45, 0.08, 18.62], [6.45, 2.25, 18.84], [6.45, 2.08, 20.5], [4.61, 0.13, 21.1], [4.6, 0.26, 22.76], [4.64, 2.05, 22.97], [6.44, 11.75, 23.47], [4.68, 4.02, 25.01], [6.55, 2.04, 25.15], [6.5, 3.73, 25.49], [6.33, 3.39, 27.3], [4.61, 4.01, 7.47], [4.61, 4.18, 9.13], [4.6, 5.92, 9.34], [6.45, 3.89, 9.67], [4.6, 7.8, 11.5], [6.45, 5.78, 11.8], [6.45, 7.51, 12.03], [6.45, 7.67, 13.7], [4.61, 5.72, 14.29], [4.61, 5.55, 15.96], [4.61, 7.72, 16.18], [6.45, 5.85, 16.49], [4.61, 5.85, 18.31], [6.45, 3.98, 18.62], [6.45, 6.15, 18.84], [6.45, 5.99, 20.5], [4.61, 4.04, 21.1], [4.65, 4.2, 22.76], [4.57, 5.99, 22.96], [6.5, 4.08, 23.34], [4.59, 7.9, 25.15], [6.43, 5.84, 25.68], [6.39, 7.61, 25.73], [6.22, 7.86, 27.38], [4.61, 7.92, 7.47], [4.61, 8.09, 9.13], [4.6, 9.82, 9.34], [6.45, 7.79, 9.67], [4.6, 0.0, 11.5], [6.45, 9.68, 11.8], [6.45, 11.41, 12.03], [6.45, 11.57, 13.7], [4.61, 9.62, 14.29], [4.61, 9.45, 15.96], [4.61, 11.62, 16.18], [6.45, 9.75, 16.49], [4.61, 9.75, 18.31], [6.45, 7.89, 18.62], [6.45, 10.05, 18.84], [6.45, 9.89, 20.5], [4.61, 7.94, 21.1], [4.6, 8.08, 22.76], [4.58, 9.89, 22.99], [6.42, 7.91, 23.35], [4.59, 0.21, 25.33], [6.45, 9.93, 25.78], [6.46, 11.64, 25.55], [6.45, 0.69, 27.36], [4.96, 4.75, 43.0], [5.38, 7.02, 43.05], [1.95, 5.09, 42.61], [6.86, 5.73, 41.04], [3.41, 3.87, 40.99], [3.85, 6.14, 40.7], [5.62, 6.95, 39.34], [0.52, 6.3, 38.53], [3.13, 5.73, 38.51], [5.44, 6.91, 36.94], [4.26, 4.32, 36.85], [0.28, 6.21, 36.03], [3.95, 6.23, 35.18], [6.04, 7.25, 34.21], [3.6, 4.02, 34.22], [5.7, 5.07, 33.22], [2.0, 5.07, 32.35], [5.35, 7.0, 31.52], [4.19, 4.34, 31.53], [5.69, 5.48, 29.62], [1.91, 4.8, 29.94], [3.83, 4.18, 28.79], [6.81, 1.83, 43.0], [7.22, 4.1, 43.05], [3.79, 2.16, 42.61], [1.33, 2.81, 41.04], [5.25, 0.94, 40.99], [5.69, 3.21, 40.7], [0.09, 4.02, 39.34], [2.37, 3.37, 38.53], [4.98, 2.8, 38.51], [7.28, 3.98, 36.94], [6.1, 1.39, 36.85], [2.12, 3.28, 36.03], [5.8, 3.3, 35.18], [0.51, 4.3, 34.13], [5.42, 1.13, 34.2], [0.43, 2.14, 33.12], [4.01, 2.09, 32.25], [6.95, 4.33, 31.27], [6.31, 1.4, 31.56], [0.61, 2.6, 29.91], [4.4, 2.1, 29.72], [6.26, 2.02, 28.3], [1.28, 10.6, 43.0], [1.69, 1.17, 43.05], [5.63, 10.94, 42.61], [3.18, -0.12, 41.04], [7.09, 9.72, 40.99], [0.16, 0.28, 40.7], [1.93, 1.09, 39.34], [4.21, 0.45, 38.53], [6.82, 11.58, 38.51], [1.75, 1.06, 36.94], [0.57, 10.17, 36.85], [3.96, 0.35, 36.03], [0.27, 0.38, 35.18], [2.44, 1.29, 34.12], [7.32, 9.87, 34.26], [2.15, 10.92, 32.81], [5.5, 10.98, 32.35], [1.99, 1.14, 31.23], [0.21, 10.32, 31.62], [3.32, 11.88, 29.1], [5.25, 10.38, 30.04], [7.55, 9.34, 29.47], [3.12, 7.68, 43.0], [3.53, 9.95, 43.05], [0.1, 8.01, 42.61], [5.02, 8.66, 41.04], [1.56, 6.8, 40.99], [2.0, 9.06, 40.7], [3.77, 9.87, 39.34], [6.05, 9.22, 38.53], [1.29, 8.65, 38.51], [3.59, 9.83, 36.94], [2.41, 7.24, 36.85], [5.81, 9.13, 36.03], [2.11, 9.16, 35.18], [4.06, 10.24, 34.09], [1.72, 6.98, 34.2], [3.91, 8.07, 33.23], [0.15, 8.01, 32.23], [2.56, 10.07, 30.35], [2.44, 7.36, 31.57], [4.11, 8.29, 29.95], [0.22, 7.01, 29.91], [2.4, 6.93, 28.88]], "largest_force_eV_per_A": 0.072}, "notes_on_the_results": {"warnings": ["The Fermi level has reached r²SCAN's own conduction band, whose carriers hold it back, so the barriers are less sure. The edges are read just behind the relaxed atoms.", "The joined cell has rearranged, moving an atom of Pt in Pt₆Si₅ by 1.6 Å, and another search could end elsewhere.", "The crystals have begun to react or mix, and the values include that. These atoms have lost at least half of their shortest bonds to their own crystal, and are bonded to the other: 1 Si of Pt₆Si₅ (from Pt to O)."]}, "run_times": ["structure search with the learned potential PET-MAD and D3 (232 atoms): 885 s on 16 vCPUs (AMD EPYC).", "r²SCAN+rVV10 potentials and edges of a bulk crystal in our DFT code (16 atoms): 6 s on 16 vCPUs (AMD EPYC).", "HSE06 band edges of a bulk crystal in our DFT code (16 atoms): 13 s on 16 vCPUs (Intel Xeon).", "r²SCAN+rVV10 relaxation of a slab in our DFT code, 8 runs (88 to 232 atoms): 171 to 3,838 s each on 16 vCPUs (Intel Xeon).", "r²SCAN+rVV10 single point of a slab in our DFT code, 3 runs (232 atoms): 347 to 499 s each on 60 vCPUs (Intel Xeon).", "r²SCAN+rVV10 single point of a slab in our DFT code, 4 runs (88 to 144 atoms): 170 to 246 s each on 16 vCPUs (Intel Xeon)."]}